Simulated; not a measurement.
{"series": "Ni2Si (δ phase) with any excess held in solution", "what_changes": "the composition", "about": "These values are gathered from the members' own records, and the series may have further members that aren't given here. A pair of members is compared in the methods that have both. The methods disagree on it if two put it in opposite orders, each by more than any stated margin, and it's otherwise too close to tell if one is within that margin. Signs are counted likewise. A percentage is null where the mean size is within the margin. Agreement between methods doesn't show that they're right.", "quantities": [{"quantity": "the activation energy for carrying Ni through the bulk, in the direction where it's least, in eV", "methods_and_checks": ["Plane-wave DFT, on the structures of each member's meta-GGA, which began from a learned potential's search. PBEsol and RPBE are single points. An activation energy is the slope of the net transport's Arrhenius plot at 300 °C, with dilute defects in equilibrium, and includes their formation. In a compound a tracer's can be lower. This method missed its lab check. The main method differed from the measured values of 12 energies of vacancies' formation and migration by 12% on average; 5 elements' activation energies of self-diffusion by 3% on average; 5 elements' diffusion coefficients at high temperatures by a factor of 6.9 on average (all too low); 7 tracers' activation energies in compounds by 27% on average (5 too high); and 4 tracers' diffusion coefficients in compounds by a factor of 110 on average (all too low). Those are in Al, Co, Cu, Mo, MoSi2, Ni2Si, Ni3Al, NiAl, TiAl and W, and we found no firm value for Ru, Rh or Ir. Only the compounds' tracers were outside our limits. Compounds were taken as exactly stoichiometric, though a slight excess of one element can move their energies by more than these misses."], "members": [{"member": "0.2 at.% more Si", "r²SCAN": 1.01, "PBEsol": 1.16, "RPBE": 0.85}, {"member": "stoichiometric", "note": "For the divacancy: The potential's search left paths untried or unsettled that might be lower.", "r²SCAN": 1.85, "PBEsol": 1.93, "RPBE": 1.61}, {"member": "0.2 at.% more Ni", "note": "For the Ni antisite with a vacancy: The potential's search left paths untried or unsettled that might be lower along a and along c. For the divacancy: The potential's search left paths untried or unsettled that might be lower.", "r²SCAN": 1.85, "PBEsol": 1.93, "RPBE": 1.76}], "agreement": {"margin": 0.05, "all methods": {"on_each_member's_sign": {"agree": 3, "disagree": 0}, "on_each_pair's_order": {"agree": 2, "disagree": 0, "too_close_to_tell": 1}}, "PBEsol against r²SCAN": {"on_each_member's_sign": {"agree": 3, "disagree": 0}, "on_each_pair's_order": {"agree": 2, "disagree": 0, "too_close_to_tell": 1}, "mean_difference": 0.103, "mean_absolute_difference_as_percent_of_the_mean_size": 6.6, "mean_absolute_difference_in_changes_between_members_as_percent_of_their_mean_size": 8.3}, "RPBE against r²SCAN": {"on_each_member's_sign": {"agree": 3, "disagree": 0}, "on_each_pair's_order": {"agree": 2, "disagree": 0, "too_close_to_tell": 1}, "mean_difference": -0.163, "mean_absolute_difference_as_percent_of_the_mean_size": 10.4, "mean_absolute_difference_in_changes_between_members_as_percent_of_their_mean_size": 17.9}}}, {"quantity": "the activation energy for carrying Si through the bulk, in the direction where it's least, in eV", "methods_and_checks": ["Plane-wave DFT, on the structures of each member's meta-GGA, which began from a learned potential's search. PBEsol and RPBE are single points. An activation energy is the slope of the net transport's Arrhenius plot at 300 °C, with dilute defects in equilibrium, and includes their formation. In a compound a tracer's can be lower. This method missed its lab check. The main method differed from the measured values of 12 energies of vacancies' formation and migration by 12% on average; 5 elements' activation energies of self-diffusion by 3% on average; 5 elements' diffusion coefficients at high temperatures by a factor of 6.9 on average (all too low); 7 tracers' activation energies in compounds by 27% on average (5 too high); and 4 tracers' diffusion coefficients in compounds by a factor of 110 on average (all too low). Those are in Al, Co, Cu, Mo, MoSi2, Ni2Si, Ni3Al, NiAl, TiAl and W, and we found no firm value for Ru, Rh or Ir. Only the compounds' tracers were outside our limits. Compounds were taken as exactly stoichiometric, though a slight excess of one element can move their energies by more than these misses."], "members": [{"member": "0.2 at.% more Si", "r²SCAN": 1.09, "PBEsol": 1.27, "RPBE": 0.88}, {"member": "stoichiometric", "note": "For the divacancy: The potential's search left paths untried or unsettled that might be lower.", "r²SCAN": 2.82, "PBEsol": 2.92, "RPBE": 2.48}, {"member": "0.2 at.% more Ni", "note": "For the Ni antisite with a vacancy: The potential's search left paths untried or unsettled that might be lower along a and along c. For the divacancy: The potential's search left paths untried or unsettled that might be lower.", "r²SCAN": 1.55, "PBEsol": 1.64, "RPBE": 1.35}], "agreement": {"margin": 0.05, "all methods": {"on_each_member's_sign": {"agree": 3, "disagree": 0}, "on_each_pair's_order": {"agree": 3, "disagree": 0}}, "PBEsol against r²SCAN": {"on_each_member's_sign": {"agree": 3, "disagree": 0}, "on_each_pair's_order": {"agree": 3, "disagree": 0}, "mean_difference": 0.123, "mean_absolute_difference_as_percent_of_the_mean_size": 6.8, "mean_absolute_difference_in_changes_between_members_as_percent_of_their_mean_size": 5.2}, "RPBE against r²SCAN": {"on_each_member's_sign": {"agree": 3, "disagree": 0}, "on_each_pair's_order": {"agree": 3, "disagree": 0}, "mean_difference": -0.25, "mean_absolute_difference_as_percent_of_the_mean_size": 13.7, "mean_absolute_difference_in_changes_between_members_as_percent_of_their_mean_size": 8.1}}}, {"quantity": "the activation energy for carrying whole formula units through the bulk, in the direction where it's least, in eV", "methods_and_checks": ["Plane-wave DFT, on the structures of each member's meta-GGA, which began from a learned potential's search. PBEsol and RPBE are single points. An activation energy is the slope of the net transport's Arrhenius plot at 300 °C, with dilute defects in equilibrium, and includes their formation. In a compound a tracer's can be lower. This method missed its lab check. The main method differed from the measured values of 12 energies of vacancies' formation and migration by 12% on average; 5 elements' activation energies of self-diffusion by 3% on average; 5 elements' diffusion coefficients at high temperatures by a factor of 6.9 on average (all too low); 7 tracers' activation energies in compounds by 27% on average (5 too high); and 4 tracers' diffusion coefficients in compounds by a factor of 110 on average (all too low). Those are in Al, Co, Cu, Mo, MoSi2, Ni2Si, Ni3Al, NiAl, TiAl and W, and we found no firm value for Ru, Rh or Ir. Only the compounds' tracers were outside our limits. Compounds were taken as exactly stoichiometric, though a slight excess of one element can move their energies by more than these misses."], "members": [{"member": "0.2 at.% more Si", "r²SCAN": 1.09, "PBEsol": 1.27, "RPBE": 0.88}, {"member": "stoichiometric", "note": "For the divacancy: The potential's search left paths untried or unsettled that might be lower.", "r²SCAN": 2.82, "PBEsol": 2.92, "RPBE": 2.48}, {"member": "0.2 at.% more Ni", "note": "For the Ni antisite with a vacancy: The potential's search left paths untried or unsettled that might be lower along a and along c. For the divacancy: The potential's search left paths untried or unsettled that might be lower.", "r²SCAN": 2.12, "PBEsol": 2.22, "RPBE": 1.82}], "agreement": {"margin": 0.05, "all methods": {"on_each_member's_sign": {"agree": 3, "disagree": 0}, "on_each_pair's_order": {"agree": 3, "disagree": 0}}, "PBEsol against r²SCAN": {"on_each_member's_sign": {"agree": 3, "disagree": 0}, "on_each_pair's_order": {"agree": 3, "disagree": 0}, "mean_difference": 0.127, "mean_absolute_difference_as_percent_of_the_mean_size": 6.3, "mean_absolute_difference_in_changes_between_members_as_percent_of_their_mean_size": 4.6}, "RPBE against r²SCAN": {"on_each_member's_sign": {"agree": 3, "disagree": 0}, "on_each_pair's_order": {"agree": 3, "disagree": 0}, "mean_difference": -0.283, "mean_absolute_difference_as_percent_of_the_mean_size": 14.1, "mean_absolute_difference_in_changes_between_members_as_percent_of_their_mean_size": 7.5}}}]}